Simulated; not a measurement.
{"capacitor": "A film of polar (Pca2₁) Hf₀.₅Zr₀.₅O₂ (111), 6 cation planes thick, at the polar bulk's lattice, between Ru(0001) electrodes, polarised upwards, with one O vacancy just above cation plane 5 (by its place in the cubic fluorite), on a site that is threefold in the bulk", "model": "It's a periodic stack at 0 K, which starts as one domain with abrupt, coherent interfaces, though the search may move their outermost anions. One slab of the electrode joins the film's top to the next image's bottom, which shorts the capacitor. The cell's area is 45.3 Å², each plane has 4 of the film's cations, and the electrodes are strained onto it. The alloy is one ordered arrangement, with the same composition in every layer, so its gap can differ from a random alloy's. Unless a change is named, the film starts stoichiometric, with each face ending in a whole plane of O, one for each outermost cation. Its polar axis is at about 55° to its normal. Polarisation is counted from the cubic fluorite's, with every O kept between its two planes of cations.", "method": "Plane-wave PAW DFT in VASP 6.6.1 at 520 eV, with 4 irreducible k-points, Gaussian smearing of 0.15 eV and no spin. For each face the learned potential PET-MAD proposed structures, from a basin-hopping search of the registry and the outermost atoms' places, at one orientation of the electrode. Where it found several low ones, they were ranked by three DFT steps each, in a film of 4 cation planes whose middle was held as in the bulk. The whole stack's atoms and its third cell vector were then relaxed in r²SCAN+rVV10, with PET-MAD proposing the steps. Every other method is a single point on that structure. In that relaxed stack PET-MAD tried 2 anions to take. After three DFT steps its best starts had 0.00 eV, 0.85 eV and 0.10 eV (from the unrelaxed site) over the one that was relaxed in r²SCAN+rVV10, as a neutral cell. The defect repeats every 45 Å² (2.2×10¹⁴ cm⁻²), with its nearest image 7.1 Å away. A defect can trade electrons with the electrodes, and a charged one is then a sheet of charge, which can cost more than a dilute one would. The O goes to O₂ at 0 K, with no zero-point energy or correction of the molecule's binding. Where atoms took each other's sites, the defect is given where it ended. The emptied site is carried with the cation planes beside it. The bands' shifts are those of the electrostatic potential at the cations. A barrier is the distance from the Fermi level to the film's band edge, extrapolated to its outermost cations along the straight line of the electrostatic potential at its middle's atoms, whose slope is the field. In a polar (001) fluorite that line is fitted with a tail from each face, which falls to 31% a plane, so its field is the one that the middle would have without the faces' distortions. r²SCAN+rVV10's edges are those of a crystal that repeats the film's middle, on a Γ-centred mesh and without spin–orbit coupling. A layer's offset is null where it lacks a fifth or more of the bulk's anions.", "known_errors": "These energies have no measured values to be checked against. Faces of nearly the same energy can have very different barriers, and the search can miss a lower one. Between HfO₂, Hf₀.₅Zr₀.₅O₂ and ZrO₂ on one electrode, beyond the usual shift between those films, 30% of the barriers differed by over 0.25 eV (14% of their mean), and the worst by 2.5 eV, which can reverse the change on switching. So such a difference may come from the face that was found, and not from the film or electrode.", "numerical_checks": "The relaxation took 5 DFT points, and left a largest force of 0.014 eV/Å. A single point with spin ended with no moment over 0.05 µB.", "the_film's_bulk": {"lattice": "stress-free", "atoms_in_its_cell": 12, "that_cell's_r²SCAN+rVV10_edges_A": [5.245, 5.035, 5.057], "angles_deg": [90.0, 90.0, 90.0], "gaps_eV": {"r²SCAN+rVV10": 4.59, "PBEsol": 4.03, "LDA": 3.97, "RPBE": 4.14, "TASK": 5.33, "HSE06": 5.75}, "the_polar_phase's_r²SCAN+rVV10_polarisation_across_the_film_uC_per_cm2": 31.9, "its_PBEsol_optical_permittivity": 5.31}, "the_electrodes": {"crystal": "hcp Ru", "face": "Ru(0001)", "r²SCAN+rVV10_bulk_a_b_c_A": [2.699, 2.699, 4.255], "principal_strains_to_fit_the_film_percent": [2.6, -0.1], "atomic_planes": 6, "atoms_in_its_first_plane": {"Ru": 7}}, "energy_to_make_it_eV": {"r²SCAN+rVV10": 5.63, "PBEsol": 5.09, "LDA": 5.41, "RPBE": 4.93, "the_methods_agree_in_sign": "yes", "PBEsol_on_a_finer_k-mesh": 5.1}, "without_the_defect": {"outcome": "It stays polar, with 109% of the bulk's polarisation across its middle.", "r²SCAN+rVV10_barriers_at_the_bottom_and_top_eV": {"for_electrons": [1.82, 2.02], "for_holes": [2.77, 2.56]}, "r²SCAN+rVV10_upward_field_MV_per_cm": 1.4}, "r²SCAN+rVV10_surroundings": {"the_emptied_site": {"height_above_the_bottom_cation_plane_A": 12.9, "its_nearest_atoms_before_A": "Zr 2.04; Hf 2.11; Zr 2.24; O 2.53; O 2.78; O 2.79; O 2.79; O 2.79", "and_after_A": "O 1.97; O 2.08; Zr 2.12; Zr 2.31; Hf 2.32; O 2.49; O 2.58; O 2.59"}, "electrons_that_the_electrode's_own_atoms_gain_at_the_bottom_and_top_by_Bader": [0.12, 0.52], "cation_planes_from_the_bottom": {"height_A": [0.0, 2.97, 5.93, 8.88, 11.86, 14.76], "cations'_offset_above_their_layer's_anions_A": [0.12, 0.15, 0.14, 0.13, 0.13, 0.44], "that_offset_in_the_bulk_A": [0.17, 0.17, 0.17, 0.17, 0.17, 0.17], "states_at_the_Fermi_level_per_eV_and_cation": [0.092, 0.0055, 0.00032, 0.00036, 0.0084, 0.14], "cations'_mean_Bader_charge_e": [2.56, 2.67, 2.67, 2.67, 2.64, 2.41], "that_offset_without_the_defect_A": [0.16, 0.19, 0.18, 0.18, 0.18, 0.23], "the_defect's_shift_of_the_bands_against_the_Fermi_level_eV": [-0.09, -0.25, -0.42, -0.57, -0.65, -0.13]}}, "r²SCAN+rVV10_structure": {"formula": "O47Hf12Zr12Ru42", "cell_A": [[-3.486, 6.227, 0.0], [-7.27, 0.0, 0.0], [1.659, 1.564, 30.678]], "only_these_atoms_are_printed": "those within 4.5 Å of the defect", "the_emptied_site_x_y_z_A": [-10.16, 5.37, 12.9], "atoms_x_y_z_A": "Hf -7.00 0.04 8.77; O -8.68 5.48 9.83; O -7.45 0.42 10.76; O -4.21 3.96 10.86; O -3.11 0.15 11.01; O -8.83 3.36 11.14; Hf -3.22 2.22 11.66; Zr -7.08 2.22 11.86; Hf -4.99 5.51 11.93; Zr -8.25 5.36 11.98; O -5.27 1.19 12.15; O -6.54 4.22 12.32; O -1.54 1.38 12.70; O -3.91 3.03 13.29; O -8.75 4.27 13.73; O -3.70 0.00 13.74; O -4.67 5.45 13.96; O -6.83 2.38 14.00; Hf -4.84 1.54 14.52; Hf -6.76 4.42 14.69; Zr -1.05 1.16 14.90; Zr -3.14 4.29 14.92; O -6.30 0.19 15.13; O -2.90 2.02 15.30; O -5.07 3.43 15.42"}, "run_times": ["r²SCAN+rVV10 relaxation of the film's bulk crystal in VASP (12 atoms): 830 s on 32 vCPUs (AMD EPYC).", "r²SCAN+rVV10, PBEsol, LDA, RPBE, TASK band edges of the film's bulk crystal in VASP (12 atoms): 117 s on 32 vCPUs (AMD EPYC).", "HSE06 band edges of the film's bulk crystal in VASP (12 atoms): 3,415 s on 32 vCPUs (AMD EPYC).", "r²SCAN+rVV10 Berry phases and PBEsol optical permittivity of the film's bulk crystal in VASP (12 atoms): 938 s on 32 vCPUs (AMD EPYC).", "r²SCAN+rVV10 relaxation of an electrode's bulk crystal in VASP (2 atoms): 217 s on 16 vCPUs (AMD EPYC).", "r²SCAN+rVV10 relaxation and single points of a molecule in VASP (2 atoms): 313 s on 16 vCPUs (AMD EPYC).", "search for an interface's structure with the learned potential PET-MAD, 2 runs (78 atoms): 348 to 415 s each on 32 vCPUs (AMD EPYC).", "first relaxation of a capacitor with the learned potential PET-MAD, 5 runs (90 to 114 atoms): 17 to 27 s each on 8 vCPUs (AMD EPYC, Intel Xeon).", "r²SCAN+rVV10 relaxation of a capacitor in VASP, with steps from PET-MAD, 9 runs (90 to 114 atoms): 1,007 to 3,226 s each on 32 vCPUs (AMD EPYC, Intel Xeon).", "search for a defect's site with the learned potential PET-MAD (114 atoms): 168 s on 32 vCPUs (AMD EPYC).", "r²SCAN+rVV10 single point of a capacitor in VASP, with Bader charges by critic2, 2 runs (113 to 114 atoms): 701 to 1,223 s each on 32 vCPUs (AMD EPYC, Intel Xeon).", "PBEsol, LDA, RPBE single points of a capacitor in VASP, 2 runs (113 to 114 atoms): 815 to 882 s each on 32 vCPUs (AMD EPYC).", "PBEsol single point of a capacitor in VASP, 2 runs (113 to 114 atoms): 714 to 1,480 s each on 32 vCPUs (AMD EPYC, Intel Xeon).", "r²SCAN+rVV10 single point of a capacitor with spin in VASP, 2 runs (113 to 114 atoms): 1,820 to 2,797 s each on 32 vCPUs (AMD EPYC, Intel Xeon).", "TASK single point of a capacitor in VASP (114 atoms): 727 s on 32 vCPUs (Intel Xeon).", "r²SCAN+rVV10 band edges and Berry phase of a crystal that repeats the film's middle in VASP (12 atoms): 73 s on 32 vCPUs (AMD EPYC)."]}